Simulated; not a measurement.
{"property": "ideal tensile strength", "host": "Mo", "host_structure": "bcc", "load": "tension along [1 0 0]", "guest": "Al on 1 of 16 Mo sites", "cell": "Mo15Al", "series": ["The ideal strength of bcc Mo in tension along [1 0 0], with a guest on 1 of 16 Mo sites", "The ideal strength of bcc Mo in tension along [1 0 0], by its share of Al on Mo sites"], "definition": "The crystal is stretched along [1 0 0], which is z, with its atoms and the other five stresses relaxed. The x axis is along [0 1 0]. The guests form an ordered, neutral superlattice, whether or not so much would dissolve. Its planes of guests can set the peak, so a random solution's strength may be quite different. The ideal strength is the first peak of the true stress against the engineering strain, along a path that keeps the cell's periodicity and the symmetry that the load leaves. It is an upper bound for a crystal with no defects, and real ones usually fail far below it.", "method": "r²SCAN, PBEsol and RPBE each relaxed the crystal and followed its own path, in VASP 6.6.1 (a patched build), in a cell of 16 atoms with 432 k-points and Methfessel–Paxton smearing of 0.2 eV. All values are from plane waves to 600 eV and the PAW datasets Mo_sv_GW and Al. Stresses were corrected for the basis's Pulay stress. An optimiser of ours relaxed whatever the load's symmetry leaves free, until what was left should change the stress by about 1% or 0.02 GPa, though a point, even the peak, can be some 6% high where the crystal is about to give way. The highest point was then nudged, within that symmetry, and relaxed again more tightly. A fall of under 2% or 0.12 GPa isn't counted as a peak. The peak is the highest calculated point, so its strain can be off by half a step, and its stress can be about 2% low. The runs had no spin, and at the highest stress a start from parallel moments found no lower state. With no load, the cell was also relaxed from a shake, which found nothing over 0.015 eV lower. The pure host's path, on its own usual k-mesh, was tested near its highest stress, and further back if it was unstable there. The test took the phonons by finite displacements (Phonopy), at the 32 wavevectors of a supercell of 32 atoms with 216 k-points, and long waves in every direction from the elastic constants under that stress. It misses instabilities at other wavevectors, and any that has healed by that strain. Wavevectors are in the conventional cell's reciprocal vectors. There is no spin–orbit coupling, zero-point motion or temperature.", "known_errors": "Values of this sort haven't been checked against measurements. In a sample of cases, a finer k-mesh with less smearing moved most peaks by under 1%, but several metals' by up to 7%. Where a curve pauses, the mesh can also decide whether that pause counts as the first peak, and so change the value severalfold. Single points in a second code, our DFT code, on the same structures gave most peak stresses within 2%, and all over 1 GPa within 6%. A metal's first slope is less certain than its peak. In tests of a metal with a guest, the finer mesh moved changes from the pure host of under 20% by up to 2 percentage points, so a smaller change means little.", "peak_stress_GPa": {"r2SCAN": 27.2, "PBEsol": 26.0, "RPBE": 23.5}, "agreement": "The methods span 3.7 GPa, or 14% of their mean size.", "strain_at_the_peak_percent": {"r2SCAN": 13.6, "PBEsol": 12.5, "RPBE": 12.5}, "how_the_path_ends": {"r2SCAN, PBEsol and RPBE": "The stress passes through a smooth peak."}, "earlier_instability": "Whether a distortion that the path forbids sets in earlier wasn't tested. In r²SCAN, in the pure host, no tested phonon or long wave is clearly unstable at a strain of 12.5%, where the stress is 100% of its highest.", "pure_host_peak_stress_on_the_same_k_points_GPa": {"r2SCAN": 31.6, "PBEsol": 30.1, "RPBE": 27.4}, "change_from_the_pure_host_percent": {"r2SCAN": -13.8, "PBEsol": -13.8, "RPBE": -14.3}, "agreement_on_the_change": "The methods agree on the sign. They span 0.5 percentage points, or 4% of their mean size.", "unstrained_crystal": {"space_group": "Pm-3m (221)", "conventional_cell_to_which_the_indices_refer_as_a_mean_over_the_supercell": {"r2SCAN": {"a_ang": 3.146}, "PBEsol": {"a_ang": 3.126}, "RPBE": {"a_ang": 3.171}}, "volume_that_the_guest_adds_good_to_about_1_r2SCAN_ang3": -1.3, "structure_r2SCAN": {"cell_ang": [[0.0, 6.292, 0.0], [6.292, 0.0, 0.0], [0.0, 0.0, -6.292]], "atoms_ang": ["Mo 1.585 4.707 -4.707", "Mo 4.707 1.585 -4.707", "Mo 0.000 0.000 -3.146", "Mo 1.585 1.585 -1.585", "Mo 3.146 0.000 0.000", "Mo 0.000 3.146 0.000", "Mo 1.585 1.585 -4.707", "Mo 3.146 3.146 -3.146", "Mo 4.707 1.585 -1.585", "Mo 1.585 4.707 -1.585", "Mo 3.146 3.146 0.000", "Mo 4.707 4.707 -4.707", "Mo 0.000 3.146 -3.146", "Mo 3.146 0.000 -3.146", "Mo 4.707 4.707 -1.585", "Al 0.000 0.000 0.000"]}}, "path_r2SCAN": {"columns": ["strain_percent", "stress_GPa", "energy_meV_per_atom", "volume_change_percent", "strain_along_x_percent", "strain_along_y_percent", "the_Mo–Mo_bond_that_stretches_most_ang"], "rows": ["0.0 | 0.01 | 0.0 | 0.0 | 0.0 | 0.0 | 3.17", "1.0 | 3.52 | 1.7 | 0.5 | -0.3 | -0.3 | 3.204", "2.5 | 8.42 | 10.4 | 1.1 | -0.7 | -0.7 | 3.256", "5.0 | 15.5 | 39.1 | 2.3 | -1.3 | -1.3 | 3.343", "7.5 | 21.1 | 82.2 | 3.3 | -2.0 | -2.0 | 3.429", "10.0 | 25.2 | 136.1 | 4.2 | -2.7 | -2.7 | 3.514", "12.5 | 27.1 | 196.2 | 4.8 | -3.5 | -3.5 | 3.604", "13.6 | 27.2 | 221.9 | 5.0 | -3.8 | -3.8 | 3.641", "15.0 | 26.9 | 257.1 | 5.2 | -4.4 | -4.4 | 3.696", "17.5 | 24.8 | 314.4 | 5.1 | -5.4 | -5.4 | 3.758"]}, "path_PBEsol_strain_percent_and_stress_GPa": "0.0 0.0; 1.0 3.39; 2.5 8.12; 5.0 15.1; 7.5 20.6; 10.0 24.5; 12.5 26.0; 15.0 25.3", "path_RPBE_strain_percent_and_stress_GPa": "0.0 0.0; 1.0 3.1; 2.5 7.41; 5.0 13.7; 7.5 18.6; 10.0 22.1; 12.5 23.5; 15.0 23.1; 17.5 20.4", "at_the_highest_stress_r2SCAN": {"space_group": "P4/mmm (123)", "stresses_xx_yy_zz_yz_xz_xy_GPa_tension_positive": [0.0, 0.0, 27.2, 0.0, 0.0, 0.0], "bonds_in_the_cell_with_their_lengths_unstrained_and_here_ang": ["4 Mo–Mo: 3.17 to 3.64", "2 Mo–Al: 3.15 to 3.57", "6 Mo–Mo: 3.15 to 3.57", "4 Mo–Mo: 3.12 to 3.50", "8 Mo–Mo: 2.72 to 2.81", "16 Mo–Mo: 2.73 to 2.81", "8 Mo–Mo: 2.70 to 2.76", "4 more sets", "12 Mo–Mo: 3.15 to 3.02", "4 Mo–Al: 3.15 to 3.02", "8 Mo–Mo: 3.17 to 3.03"], "structure": {"cell_ang": [[0.0, 6.049, 0.0], [6.049, 0.0, 0.0], [0.0, 0.0, -7.144]], "atoms_ang": ["Mo 1.514 4.535 -5.323", "Mo 4.535 1.514 -5.323", "Mo 0.000 0.000 -3.572", "Mo 1.514 1.514 -1.821", "Mo 3.025 0.000 0.000", "Mo 0.000 3.025 0.000", "Mo 1.514 1.514 -5.323", "Mo 3.025 3.025 -3.572", "Mo 4.535 1.514 -1.821", "Mo 1.514 4.535 -1.821", "Mo 3.025 3.025 0.000", "Mo 4.535 4.535 -5.323", "Mo 0.000 3.025 -3.572", "Mo 3.025 0.000 -3.572", "Mo 4.535 4.535 -1.821", "Al 0.000 0.000 0.000"]}}, "run_times": ["r²SCAN relaxation of the crystal, in VASP, 2 runs (1 atoms): 29 to 178 s each on 16 vCPUs (AMD EPYC).", "r²SCAN relaxations of the crystal with its guest, in VASP (16 atoms): 1,676 s on 32 vCPUs (Intel Xeon).", "r²SCAN relaxations along the path, in VASP, 4 runs (16 atoms): 1,171 to 1,653 s each on 32 vCPUs (AMD EPYC).", "r²SCAN relaxations along the path, in VASP, 2 runs (1 atoms): 404 to 839 s each on 16 vCPUs (AMD EPYC).", "r²SCAN phonons and stiffness of the unstrained crystal, in VASP (32 atoms): 2,504 s on 32 vCPUs (Intel Xeon).", "r²SCAN phonons and stiffness of the strained crystal, in VASP (32 atoms): 2,670 s on 32 vCPUs (Intel Xeon).", "r²SCAN single point at the peak, and a trial of moments, in VASP (16 atoms): 1,130 s on 32 vCPUs (Intel Xeon).", "PBEsol relaxation of the crystal, in VASP (16 atoms): 267 s on 32 vCPUs (AMD EPYC).", "PBEsol relaxations along the path, in VASP, 3 runs (16 atoms): 503 to 1,417 s each on 32 vCPUs (AMD EPYC, Intel Xeon).", "PBEsol relaxation of the crystal, in VASP (1 atoms): 20 s on 16 vCPUs (AMD EPYC).", "PBEsol relaxations along the path, in VASP (1 atoms): 135 s on 16 vCPUs (AMD EPYC).", "RPBE relaxation of the crystal, in VASP (16 atoms): 342 s on 32 vCPUs (AMD EPYC).", "RPBE relaxations along the path, in VASP, 2 runs (16 atoms): 1,453 to 1,468 s each on 32 vCPUs (AMD EPYC).", "RPBE relaxation of the crystal, in VASP (1 atoms): 20 s on 16 vCPUs (AMD EPYC).", "RPBE relaxations along the path, in VASP (1 atoms): 184 s on 16 vCPUs (AMD EPYC)."]}